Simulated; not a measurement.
{"material": "Pm-3m KNiF₃(100) on Amm2 BaTiO₃(100)", "family": "junctions of semiconductors and insulators", "design": {"substrate": "BaTiO3 Amm2", "film": "KNiF3", "fit": 1}, "method": "One abrupt interface between two stoichiometric slabs in vacuum, at 0 K, with the film strained to the substrate. Indices are on the axes of each space group's standard setting. Each crystal was relaxed beforehand in r²SCAN+rVV10 in VASP. The learned potential PET-MAD ranked its faces and endings, and with D3 chose the arrangement, and but for magnetic metals and some other magnets set the film's thinning and inner displacements and each slab's far face, which DFT holds as they are. r²SCAN+rVV10 in our DFT code (PAW, 480 eV, dipole correction) relaxed up to 6 Å on each side of the interface, and the same atoms of each slab alone, for up to three pairs of endings. The values are those of the pair with the highest work of separation less the cost of its two cuts, which is the potential's less what the bare slabs gain in DFT. Band edges are those of the unstrained bulk crystals in HSE06, plus any spin–orbit shift from r²SCAN in VASP, lined up by the atoms' potentials in each slab's middle, and followed to the interface along any field there.", "check_against_measurements": {"summary": "The valence offsets were compared with published measurements on 103 pairs, whatever face was measured, and the conduction offsets on 40, many of them derived from measured gaps. They were 0.91 and 0.93 eV off (root mean square). Half of the valence offsets were within 0.38 eV, but 19 missed by over 1 eV, and the worst by 3.9 eV. Sorted afterwards, those with a face that is said to be made neutral by a partly filled plane, or with a warning of a field, did no better than predicting no change, and those with a gap of over 6 eV were about 1.2 eV off. The work and the dipole are unchecked. About a fifth of the library was added after this comparison: most of its magnets, ordered alloys and semimetals, every crystal of over 24 atoms, and those with Pr, Nd or a noble gas.", "properties": {"valence offset": {"bar": "missed, with a mean error in a change of 0.92 eV, against a bar of 0.35 and 1.76 for predicting no change", "least_change_taken_as_resolved": "0.95 eV"}, "conduction offset": {"bar": "missed, with a mean error in a change of 0.70 eV, against a bar of 0.35 and 1.42 for predicting no change", "least_change_taken_as_resolved": "0.95 eV"}}}, "known_limit": "Our DFT code often warns that a k-mesh, which is shifted off Γ, lacks the crystal's symmetry. For 107 bulk crystals with that warning, the HSE06 gaps were within 0.1 eV of VASP's. Its effect on the slabs is untested.", "warnings": ["HSE06 can miss a magnet's gap by over 1 eV. It makes those of iron(III)'s and chromium(III)'s oxides too wide, and those of manganese(II)'s compounds too narrow.", "Nothing tests how far the two crystals would react in time, or whether this interface could be grown. Other faces, endings or oxygen contents can give very different values."], "substrate": {"formula": "BaTiO3", "space_group": "Amm2", "lattice_lengths_A": [3.972, 5.668, 5.683], "face": "(100)", "cells_in_the_ending": 1, "outer_planes_before_relaxing": "BaO, TiO₂ at 2.0 Å", "on_the_relaxed_bare_face": "each element's outermost atom lies at a depth of 0.0 Å for O, 0.1 Å for Ba and 1.9 Å for Ti", "hse06_gap_eV": 3.52, "r2scan_rvv10_gap_without_spin_orbit_coupling_eV": 2.44, "spin_orbit_coupling_included": true, "bare_ionisation_energy_eV": 3.91, "bare_electron_affinity_eV": 0.39}, "film": {"formula": "KNiF3", "space_group": "Pm-3m", "lattice_lengths_A": [3.974, 3.974, 3.974], "face": "(100)", "cells_in_the_ending": 1, "outer_planes_before_relaxing": "Ni₂F₄, K₂F₂ at 2.0 Å", "on_the_relaxed_bare_face": "each element's outermost atom lies at a depth of 0.0 Å for F, 0.1 Å for Ni and 1.9 Å for K", "space_group_note": "The group is that without the spins. The cell was relaxed in a magnetic order of lower symmetry.", "note": "The lattice lengths are the unstrained crystal's, and the bare levels the strained film's.", "hse06_gap_eV": 6.24, "r2scan_rvv10_gap_without_spin_orbit_coupling_eV": 3.26, "spin_orbit_coupling_included": false, "bare_ionisation_energy_eV": 7.91, "bare_electron_affinity_eV": 1.66}, "fit": "1 cell of KNiF₃(100) on 2 of BaTiO₃(100), with [01-1] along [010], in 32.2 Å² and 100 atoms; the film is strained by +1.1% and +0.9% in the plane and −0.3% along its normal", "values": {"valence_offset_eV": -1.91, "conduction_offset_eV": 0.82, "work_of_separation_J_per_m2": 2.26, "shortest_distance_across_A": 1.97, "interface_dipole_eV": 2.09, "alignment": "straddling (type I), with the lower conduction edge in BaTiO₃ and the higher valence edge in BaTiO₃"}, "standard_errors": {}, "definitions": {"valence_offset_eV": "The film's valence edge less the substrate's.", "conduction_offset_eV": "The film's conduction edge less the substrate's.", "work_of_separation_J_per_m2": "The energy to part the interface into two relaxed slabs, with the film still strained.", "shortest_distance_across_A": "The shortest distance between an atom of the substrate and one of the film.", "interface_dipole_eV": "How far joining raises the film's levels against the substrate's, from where a common vacuum level puts them."}, "search": ["the learned potential PET-MAD, with D3's dispersion, relaxed 32 placings of 4 pairs of endings, and has a work of separation of 1.99 J/m² for this one", "BaTiO₃ ends, before relaxing and in one cell of its face, in BaO, TiO₂ at 2.0 Å", "KNiF₃ ends, before relaxing and in one cell of its face, in Ni₂F₄, K₂F₂ at 2.0 Å", "the potential has no spin, and was given Mg in place of Ni"], "other_endings": ["in the same DFT with BaTiO₃ ending in TiO₂, BaO at 2.0 Å, which ranks 0.40 J/m² behind: valence offset −0.28 eV, conduction offset +2.45 eV, dipole +0.12 eV and work of separation 1.86 J/m², with a bare ionisation energy of 7.51 eV for BaTiO₃ and Ni–O nearest across (its joined cell's furthest atom, of F, moved 0.17 Å)", "in the same DFT with BaTiO₃ ending in TiO₂, BaO at 2.0 Å and KNiF₃ ending in K₂F₂, Ni₂F₄ at 2.0 Å, which ranks 0.61 J/m² behind: valence offset −1.15 eV, conduction offset +1.58 eV, dipole −2.28 eV and work of separation 1.66 J/m², with a bare ionisation energy of 7.51 eV for BaTiO₃, a bare ionisation energy of 6.38 eV for KNiF₃ and F–Ti nearest across (its joined cell's furthest atom, of Ti, moved 0.07 Å)"], "bonding": "shortest distance across 1.97 Å (Ni–O, the film's atom first); contacts within 1.17 times their covalent radii and 0.7 Å of both atoms' shortest: Ni–O 6.2 per nm² at 1.97 Å, F–Ba 24.8 per nm² at 2.86–2.89 Å", "magnetism": ["bulk KNiF₃ is antiferromagnetic, with 1.7 µB on Ni, which came lowest from 4 collinear starts in VASP's r²SCAN before it was relaxed, by 38 meV for each magnetic atom; longer and non-collinear orders weren't tried, and the real crystal's may differ", "in our DFT code's spheres, which differ from VASP's, its magnetic atoms nearest the interface have 1.6 µB on Ni, against 1.7 µB on Ni at the bare face; inside the slab they have 1.7 µB on Ni", "KNiF₃'s cells are counted as magnetic ones, and its slab's moments needn't cancel", "with spins started as in the bulk, the joined cell has 0.0 µB, and its parts 0.0"], "moments_of_the_structures_atoms_bohr_magnetons": [0.0, 0.0, 0.0, 0.0, -0.0, -0.0, -0.0, -0.0, 0.0, -0.0, -0.0, 0.0, 0.0, 0.0, -0.0, -0.0, 0.0, 0.0, -0.0, -0.0, -0.01, 0.0, 0.0, -0.0, -0.05, 0.0, -0.0, -0.0, -0.0, 0.0, 0.0, 0.0, 0.0, 0.0, 0.0, 0.0, -0.0, -0.0, -0.0, 0.0, 0.0, -0.0, -0.0, 0.0, 0.0, 0.01, -0.0, -0.0, 0.0, 0.05, 0.0, 0.04, -0.0, -0.04, 1.67, -0.0, 0.0, -1.67, 0.0, -0.0, -0.0, 0.0, -0.0, -0.0, 1.67, -0.0, -0.0, -1.67, 0.0, 0.0, -0.0, 0.0, 0.0, -0.0, 1.68, -0.0, -0.0, -1.68, 0.0, 0.0, 0.0, -0.0, -0.0, 0.0, 1.68, -0.0, -0.0, -1.68, 0.0, 0.0, -0.0, -0.01, 0.0, 0.01, 1.65, 0.0, 0.0, -1.65, -0.0, -0.0], "structure": {"cell_A": [[-4.003, 4.013, 0.0], [-4.024, -4.013, 0.0], [0.0, 0.0, 51.2]], "symbols": "Ti O O Ba O Ti O O Ba O Ti O O Ba O Ti O O Ba O Ti O O Ba O Ti O O Ba O Ti O O Ba O Ti O O Ba O Ti O O Ba O Ti O O Ba O K F K F Ni F F Ni F F K F K F Ni F F Ni F F K F K F Ni F F Ni F F K F K F Ni F F Ni F F K F K F Ni F F Ni F F", "substrate_atoms": 50, "positions_from_the_learned_potential_A": [[-2.06, 1.95, 6.9], [-1.91, 0.15, 6.79], [-3.86, 2.1, 6.78], [-4.01, 0.01, 8.7], [-5.96, -1.95, 8.78], [-2.06, 1.95, 10.79], [-1.95, 0.1, 10.77], [-3.91, 2.06, 10.77], [-4.01, 0.01, 12.75], [-5.97, -1.95, 12.75], [-2.04, 1.97, 14.74], [-1.96, 0.08, 14.74], [-3.93, 2.06, 14.74], [-4.01, 0.01, 16.72], [-5.97, -1.95, 16.72], [-2.04, 1.97, 18.71], [-1.96, 0.08, 18.71], [-3.93, 2.06, 18.71], [-4.01, 0.0, 20.68], [-5.97, -1.95, 20.67], [-2.05, 1.97, 22.7], [-1.96, 0.08, 22.68], [-3.93, 2.05, 22.68], [-4.0, 0.01, 24.62], [-5.97, -1.96, 24.61], [-6.07, 1.95, 6.9], [-5.93, 0.15, 6.79], [-3.87, -1.92, 6.78], [-8.02, 0.01, 8.7], [-5.95, 2.07, 8.78], [-2.07, -2.07, 10.79], [-5.96, 0.1, 10.77], [-3.92, -1.95, 10.77], [-8.02, 0.01, 12.75], [-5.96, 2.06, 12.75], [-6.06, 1.97, 14.74], [-5.97, 0.08, 14.74], [-3.94, -1.96, 14.74], [-8.02, 0.01, 16.72], [-5.96, 2.06, 16.72], [-6.06, 1.97, 18.71], [-5.97, 0.08, 18.71], [-3.94, -1.96, 18.71], [-4.02, -4.01, 20.68], [-5.96, 2.06, 20.67], [-2.06, -2.05, 22.7], [-5.97, 0.08, 22.68], [-3.93, -1.96, 22.68], [-4.01, -4.0, 24.62], [-1.96, -1.95, 24.61], [-7.99, 0.03, 44.32], [-1.98, -1.97, 44.42], [-3.97, 0.04, 44.32], [-5.99, -1.97, 44.42], [-1.98, -1.97, 42.45], [-3.97, 2.04, 42.43], [-1.97, 0.04, 42.43], [-5.99, -1.97, 42.46], [-3.98, -1.97, 42.44], [-5.99, 0.04, 42.44], [-3.98, 0.04, 40.46], [-5.99, -1.97, 40.48], [-7.99, 0.03, 40.46], [-1.98, -1.97, 40.48], [-5.99, -1.97, 38.51], [-3.98, -1.97, 38.51], [-5.98, 0.04, 38.51], [-5.98, 2.04, 38.51], [-3.97, 2.04, 38.51], [-1.97, 0.04, 38.51], [-7.99, 0.04, 36.53], [-5.98, 2.04, 36.53], [-3.98, 0.04, 36.53], [-5.99, -1.97, 36.53], [-5.98, 2.04, 34.55], [-3.97, 2.04, 34.55], [-1.97, 0.04, 34.55], [-5.99, -1.97, 34.55], [-3.98, -1.97, 34.55], [-5.98, 0.04, 34.55], [-3.98, 0.04, 32.57], [-5.99, -1.97, 32.57], [-7.99, 0.04, 32.57], [-5.98, 2.04, 32.57], [-5.99, -1.97, 30.61], [-3.98, -1.97, 30.59], [-5.98, 0.04, 30.59], [-1.98, -1.97, 30.61], [-3.97, 2.04, 30.59], [-1.97, 0.04, 30.59], [-7.99, 0.03, 28.69], [-1.98, -1.97, 28.62], [-3.97, 0.04, 28.7], [-5.99, -1.97, 28.62], [-1.98, -1.97, 26.64], [-3.97, 2.04, 26.69], [-1.97, 0.04, 26.69], [-5.99, -1.97, 26.64], [-3.98, -1.97, 26.69], [-5.99, 0.04, 26.69]], "relaxed_positions_A": [[-2.06, 1.95, 6.9], [-1.91, 0.15, 6.79], [-3.86, 2.1, 6.78], [-4.01, 0.01, 8.7], [-5.96, -1.95, 8.78], [-2.06, 1.95, 10.79], [-1.95, 0.1, 10.77], [-3.91, 2.06, 10.77], [-4.01, 0.01, 12.75], [-5.97, -1.95, 12.75], [-2.04, 1.97, 14.74], [-1.96, 0.08, 14.74], [-3.93, 2.06, 14.74], [-4.01, 0.01, 16.72], [-5.97, -1.95, 16.72], [-2.04, 1.97, 18.71], [-1.96, 0.08, 18.71], [-3.93, 2.06, 18.71], [-4.01, 0.01, 20.68], [-5.97, -1.95, 20.69], [-2.04, 1.97, 22.69], [-1.96, 0.08, 22.69], [-3.93, 2.06, 22.69], [-4.0, 0.02, 24.63], [-5.98, -1.96, 24.63], [-6.07, 1.95, 6.9], [-5.93, 0.15, 6.79], [-3.87, -1.92, 6.78], [-8.02, 0.01, 8.7], [-5.95, 2.07, 8.78], [-2.07, -2.07, 10.79], [-5.96, 0.1, 10.77], [-3.92, -1.95, 10.77], [-8.02, 0.01, 12.75], [-5.96, 2.06, 12.75], [-6.06, 1.97, 14.74], [-5.97, 0.08, 14.74], [-3.94, -1.96, 14.74], [-8.02, 0.01, 16.72], [-5.96, 2.06, 16.72], [-6.06, 1.97, 18.71], [-5.97, 0.08, 18.71], [-3.94, -1.96, 18.71], [-4.02, -4.01, 20.68], [-5.96, 2.06, 20.69], [-2.05, -2.04, 22.69], [-5.97, 0.08, 22.69], [-3.94, -1.96, 22.69], [-4.01, -4.0, 24.63], [-1.96, -1.96, 24.63], [-7.99, 0.03, 44.32], [-1.98, -1.97, 44.42], [-3.97, 0.04, 44.32], [-5.99, -1.97, 44.42], [-1.98, -1.97, 42.46], [-3.97, 2.04, 42.44], [-1.97, 0.04, 42.44], [-5.99, -1.97, 42.46], [-3.98, -1.97, 42.44], [-5.99, 0.04, 42.44], [-3.98, 0.04, 40.47], [-5.99, -1.97, 40.48], [-7.99, 0.04, 40.46], [-1.98, -1.97, 40.48], [-5.99, -1.97, 38.52], [-3.98, -1.97, 38.52], [-5.98, 0.04, 38.52], [-5.98, 2.04, 38.52], [-3.97, 2.04, 38.52], [-1.97, 0.04, 38.52], [-7.99, 0.04, 36.53], [-5.98, 2.04, 36.53], [-3.98, 0.04, 36.53], [-5.99, -1.97, 36.53], [-5.98, 2.04, 34.55], [-3.97, 2.04, 34.55], [-1.97, 0.04, 34.55], [-5.99, -1.97, 34.55], [-3.98, -1.97, 34.55], [-5.98, 0.04, 34.55], [-3.98, 0.04, 32.57], [-5.99, -1.97, 32.57], [-7.99, 0.04, 32.57], [-5.98, 2.04, 32.57], [-5.99, -1.97, 30.59], [-3.98, -1.97, 30.6], [-5.98, 0.04, 30.6], [-1.98, -1.97, 30.59], [-3.97, 2.04, 30.6], [-1.97, 0.04, 30.6], [-7.99, 0.04, 28.67], [-1.98, -1.97, 28.61], [-3.98, 0.04, 28.67], [-5.99, -1.97, 28.61], [-1.98, -1.97, 26.59], [-3.97, 2.04, 26.69], [-1.97, 0.04, 26.69], [-5.99, -1.97, 26.59], [-3.98, -1.97, 26.69], [-5.99, 0.04, 26.69]], "largest_force_eV_per_A": 0.044}, "run_times": ["structure search with the learned potential PET-MAD and D3 (100 atoms): 228 s on 16 vCPUs (AMD EPYC).", "r²SCAN+rVV10 potentials and edges of a bulk crystal in our DFT code, 2 runs (5 to 10 atoms): 12 to 17 s each on 16 vCPUs (Intel Xeon).", "HSE06 band edges of a bulk crystal in our DFT code, 2 runs (5 to 10 atoms): 19 to 20 s each on 16 vCPUs (AMD EPYC, Intel Xeon).", "r²SCAN+rVV10 relaxation of a slab in our DFT code, 7 runs (50 to 100 atoms): 56 to 729 s each on 16 vCPUs (AMD EPYC, Intel Xeon).", "r²SCAN+rVV10 single point of a slab in our DFT code, 7 runs (50 to 100 atoms): 33 to 469 s each on 16 vCPUs (AMD EPYC, Intel Xeon)."]}